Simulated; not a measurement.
{"reaction": "IrH(PF3)3 + HI → IrH2I(PF3)3", "what": "Oxidative addition in the gas: the metal inserts into the I–H bond of HI.", "about": "One reaction of two uncharged molecules in the gas. The first is a precursor for atomic layer or chemical vapour deposition, a fragment of one or the product of its earlier exchanges, and the other a co-reactant, etchant, by-product or radical that it may meet. Such reactions run where doses overlap, and are only analogues of those on a surface. The reaction was listed by rule, so the same pair may react faster in another way, and its molecules may never have been made. Each is taken as a monomer, though some, such as BH3 and many of Al's, dimerise. Formulas show which atoms are joined, and no multiple bonds.", "method": {"program": "PySCF 2.15.1, in Gaussian basis sets with density fitting. Elements beyond Kr have scalar-relativistic core potentials, and lighter ones no relativity.", "search": "The learned potential OrbMol-v2 searched each molecule's shapes, conformers and spins. It sought the path from random guesses with the bonds half made, and by drawing the free molecules together, and followed each saddle down on both sides. Isomers of one complex are taken to interconvert freely.", "structures": "The lowest few forms of each molecule and the lowest path's saddles were relaxed in ωB97X-D3(BJ), in def2-TZVP with def2-SVP on C and H. So were that path's intermediates, and the reactants' complex and the deepest one where the potential binds them by over 34 kJ/mol, in one whole spin. That functional also gave the harmonic vibrations (by finite differences), the dipoles, the Mayer bond orders and the Hirshfeld charges, whose free atoms are spherical, spin-restricted Hartree–Fock ones.", "energies": "Single points on those structures in def2-TZVPD, with no counterpoise correction. ωB97M-V is the main method, and each molecule has the spin that is lowest in it. Open shells are unrestricted, and so is a singlet saddle, pair's complex or molecule with a partly filled d shell, where ωB97X-D3(BJ) finds that lower. Those states were tested for stability only in that functional, from which the others start. The d⁰ molecules of Cr, Ru and Os were tested too, unless a doubt says otherwise, but are taken as open shells only where all four functionals prefer that by 8 kJ/mol or more, since exact exchange favours it. Other singlet molecules are restricted and untested. r²SCAN has no exact exchange, and usually puts barriers too low. Spin–orbit coupling is left out, but for the levels of free O, OH and halogen atoms, which are from separate first-order PBE0 runs in our DFT code.", "thermal_terms": "Ideal gases at 1 bar, of rigid rotors with unscaled harmonic vibrations, each in one conformer. The entropy of modes under about 100 cm⁻¹ is damped by Grimme's formula. All the methods share these terms.", "rates": "Transition-state theory from the free reactants over each saddle, with Eckart's tunnelling. That is in series with their meeting, as hard spheres 5 Å across, and with the products' parting, by detailed balance with such a meeting (or for a single product, with its falling apart at kT/h). They're forward rates, in the limit of high pressure, with any complex in a steady state. An error of 10 kJ/mol changes one eightfold at 300 °C. The shared entropies' error can be tenfold too, and isn't in the spread."}, "known_errors": ["Against measurements on small molecules, ωB97M-V missed three of our five marks. Its reaction enthalpies are off by 7 kJ/mol on average (8%) in 27 cases with no transition metal, which passed, and by 20 (24%) in 14 with one, which missed. Its 16 rates of abstraction are off threefold on average, which passed. Its 12 other rates are off twentyfold, and their changes between like cases by 106%, which missed. The worst are its only two of transition metals: Ti(NMe2)4 with NH3 is ten million times too slow, for no known reason, and Fe(CO)4 with H2, which changes spin, 20,000 times too fast. Its 20 activation energies are off by 7 kJ/mol (42%), which missed. In that order CCSD(T), which lacks that Ti case, is off by 6%, 16%, elevenfold, eightfold and 21%. Four more cases have no calculated rate. Nearly all the rates are of silanes and germanes, and none is of Mo, W, Ru, Rh or Ir, nor of an exchange between centres, a silylation, an addition to an oxo or a transfer of O.", "In 47 random cases with a rate, most of them small, a separate search from other random starts gave one over ten times higher in 1 (2%), by 300,000 times, and over ten times lower in 2.", "DFT refines only the potential's lowest saddle for a stage, unless that fails. "], "molecules": {"IrH(PF3)3": {"spin": "singlet", "charges_e": ["Ir -0.23"], "dipole_D": 0.33, "symmetry_number": 1}, "HI": {"spin": "singlet", "reacting_bonds": ["I–H 1.61 Å, order 0.99"], "charges_e": ["I -0.06"], "dipole_D": 0.51, "symmetry_number": 1}, "IrH2I(PF3)3": {"spin": "singlet", "reacting_bonds": ["Ir–I 2.71 Å, order 0.61", "Ir–H 1.62 Å, order 0.74"], "charges_e": ["Ir -0.15"], "dipole_D": 2.97, "symmetry_number": 1}}, "the_parted_bond_in_the_product": "I–H 3.20 Å, order 0.00", "reaction_enthalpy_at_298_K_kJ_mol": {"ωB97M-V": -169.5, "PW6B95-D3(BJ)": -153.9, "PBE0-D3(BJ)": -167.8, "r²SCAN-D4": -164.6, "range": "15.6 kJ/mol, 10% of their mean size", "signs": "agree"}, "of_which_zero_point_kJ_mol": 14.2, "reaction_entropy_at_298_K_J_mol_K": -169.2, "ωB97M-V_reaction_free_energy_at_1_bar_kJ_mol": {"100 °C": -105.9, "200 °C": -88.1, "300 °C": -70.3, "400 °C": -52.5}, "paths": [{"whole_spin": "singlet", "tries": 64, "path": "The lowest found. A lower one may exist.", "stages": [{"no_saddle_in_DFT": "On the potential the free reactants can fall together into the product with no barrier. ωB97X-D3(BJ) single points at 23 places on that approach, from +5 to -205 kJ/mol over those molecules in their lowest spins, rise by 5 kJ/mol, so there may be a barrier of up to about that, but a search from their top found no saddle of this reaction."}], "lowest_complexes_found": [{"what": "the reactants' complex", "enthalpy_over_the_free_reactants_at_298_K_kJ_mol": {"ωB97M-V": -53.4, "PW6B95-D3(BJ)": -45.1, "PBE0-D3(BJ)": -56.1, "r²SCAN-D4": -47.9, "range": "11.0 kJ/mol, 22% of their mean size", "signs": "agree"}, "entropy_at_298_K_J_mol_K": -143.6, "parting": ["I–H 1.61 Å, order 0.95"], "forming": ["Ir–I 2.70 Å, order 0.43", "Ir–H 3.44 Å, order 0.00"], "charge_on_the_first_reactants_atoms_e": -0.23}]}], "rates": {"no_saddle": "The methods enter only by the reaction's free energy, so their agreement says nothing of the rate's error.", "°C": [100, 200, 300, 400], "log10_rate_constant_cm3_per_molecule_and_s": {"hard spheres": [-9.7, -9.6, -9.6, -9.5]}, "ωB97M-V_log10_chance_per_collision": [0.0, 0.0, 0.0, 0.0], "ωB97M-V_limited_at_300_°C_by": "the reactants' meeting, so this is only a ceiling, and the need to line up can make the real rate far lower"}, "doubts": ["A single product has to lose its energy in collisions, so at a reactor's low pressure the rate can be far lower, or the product may fall apart in another way.", "Some of these results are doubtful; see the notes after them."], "notes_on_the_results": {"doubts": ["A stage of the singlet path has no saddle in DFT, and its rate takes that stage to be no bottleneck."]}, "run_times": ["search over shapes, conformers and spins, with the learned potential OrbMol-v2, 3 runs (2 to 16 atoms): 7 to 59 s each on 4 vCPUs (AMD EPYC, Intel Xeon).", "ωB97X-D3(BJ) relaxations and vibrations, and single points in four functionals, in PySCF, 2 runs (14 to 16 atoms): 2,361 to 4,872 s each on 32 vCPUs (AMD EPYC).", "ωB97X-D3(BJ) relaxations and vibrations, and single points in four functionals, in PySCF (2 atoms): 11 s on 4 vCPUs (AMD EPYC).", "search for a reaction's path, with the learned potential OrbMol-v2 (16 atoms): 342 s on 16 vCPUs (AMD EPYC).", "ωB97X-D3(BJ) single points along a path, and a saddle search from its top, in PySCF (16 atoms): 6,750 s on 32 vCPUs (AMD EPYC).", "ωB97X-D3(BJ) relaxation of a complex, its vibrations, and single points in four functionals, in PySCF (16 atoms): 3,379 s on 32 vCPUs (AMD EPYC)."]}